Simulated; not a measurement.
{"formula": "TlCaP3O9", "space_group": "P-6c2", "property": "band gap", "method": {"name": "HSE06, without phonons or spin–orbit coupling, but for the values that name the coupling", "program": "dft", "known_error": "In our tests on 56 compounds of Tl, Pb or Bi, HSE06 without spin–orbit coupling missed the measured gap by 0.5 eV on average, and was usually too wide."}, "notes": ["The change that spin–orbit coupling makes to the gap is from HSE06 made self-consistent with it.", "In our tests on 16 gaps under 4 eV, HSE06 with the coupling was 0.2 eV narrower than measured on average, and it can be 1 eV narrower in an ionic crystal."], "values": {"band_gap_eV": 5.67, "gap_type": "indirect", "valence_top_at": "K", "conduction_bottom_at": "Γ", "least_direct_gap_eV": 5.94, "least_direct_gap_at": "Γ", "band_gap_with_spin_orbit_eV": 5.45, "least_direct_gap_with_spin_orbit_eV": 5.72}, "structure": {"cell": {"a": 6.905, "c": 10.494}, "sites": [["Tl", "2a", 0, 0, 0], ["Ca", "2c", "1/3", "2/3", 0], ["P", "6k", 0.4437, 0.0642, 0.25], ["O", "6k", 0.4402, 0.2945, 0.25], ["O", "12l", 0.0542, 0.3971, 0.1283]], "relaxed_in": "r²SCAN", "starting_structure": "a guess, made by putting other elements into another crystal's structure, and relaxing or resizing it with learned potentials"}, "ground_state": {"method": "r²SCAN", "program": "dft", "energy_above_hull_meV_per_atom": 0, "band_gap_eV": 4.79, "band_gap_with_spin_orbit_eV": 4.56, "magnetic_order": "none"}, "run_times": {"this_property": ["HSE06 single point with band energies (28 atoms, 18 k-points, bands at 2 k-points): 71 s on 16 vCPUs (Intel Xeon).", "HSE06 single point (28 atoms, 18 k-points): 25 s on 16 vCPUs (Intel Xeon).", "HSE06+SOC single point (28 atoms, 18 k-points): 4.8 min on 16 vCPUs (Intel Xeon).", "Together these used 1.7 vCPU-hours."]}}